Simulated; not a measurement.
{"formula": "La3InCrS7", "space_group": "P1", "property": "orbital make-up of the electronic states", "method": {"name": "r²SCAN, with Löwdin's projections of the states", "program": "our DFT code", "known_error": "In our tests on 61 crystals, our DFT code and VASP agreed within 0.05 eV on a centre and 1 point on a share nine times in ten, but another choice of orbitals often changes a share by 10 to 60% of itself, and typically moves a centre by 0.1 eV, or by 0.3 for an early metal's d and 0.7 for a metal's p."}, "notes": ["Our DFT code projects the states on free atoms' orbitals, made orthogonal by Löwdin's method, and our own script averages over energy, so counts and shares are approximate.", "A shell's centre is the mean energy of the middle 80% of its filled states, over all its element's atoms, and its marks are the means around their 10% and 90% points. Its count includes its share of the bonds, so a formally empty shell has one too.", "Energies are from the valence-band top, and states are counted down to −12 eV, or −17 for La 5d, Cr 3d, In 5s, In 5p and S 3p. A shell may have gaps between its marks, so its centre is a mean and needn't be a level. Weight in a distant band can pull a mark far out, and the centre too.", "The shares of the highest filled and the lowest empty state are means over any states that are degenerate with them. Those within 0.3 eV can differ, since a flatter band nearby can outweigh that state.", "The rest of the states lies in shells that aren't named, such as most elements' outer s, or in no orbital, as between the atoms. Most metals' empty p shells aren't projected on, so their neighbours' counts and shares take in part of that weight.", "The d shell of La is wide enough to take in part of the neighbours' states, so its weight in the filled states can be too high.", "The f shell of La is empty in the free atom, so its count is mixed in from other states, and its weight in the filled states depends much on the projection.", "r²SCAN puts the empty f levels of La too low, so their share of the lowest empty states can be too high.", "These states are calculated without spin–orbit coupling, which would split In 5p.", "The remaining notes are on the crystal's structure and ground state.", "r²SCAN can choose the wrong magnetic order, or give one to a crystal that really has none."], "caution": "The crystal's structure or ground state is in some doubt; see the notes after the results.", "structure": {"cell": {"a": 6.327, "b": 10.187, "c": 10.208, "alpha": 119.58, "beta": 90.19, "gamma": 90.57}, "sites": [["La", "1a", 0, 0, 0], ["La", "1a", 0.0028, 0.0783, 0.4801], ["La", "1a", 0.0058, 0.6021, 0.0857], ["La", "1a", 0.4981, 0.4555, 0.7099], ["La", "1a", 0.5025, 0.8539, 0.6276], ["La", "1a", 0.5109, 0.3742, 0.2306], ["In", "1a", 0.4293, 0.8951, 0.186], ["In", "1a", 0.9302, 0.5648, 0.5232], ["Cr", "1a", 0.3081, 0.2293, 0.8611], ["Cr", "1a", 0.8068, 0.2321, 0.8585], ["S", "1a", 0.0279, 0.3207, 0.0904], ["S", "1a", 0.0678, 0.3574, 0.7673], ["S", "1a", 0.0908, 0.9976, 0.7207], ["S", "1a", 0.2594, 0.7423, 0.9376], ["S", "1a", 0.2633, 0.1437, 0.2819], ["S", "1a", 0.2631, 0.8019, 0.343], ["S", "1a", 0.3097, 0.5581, 0.5191], ["S", "1a", 0.5328, 0.4617, 0.9965], ["S", "1a", 0.5635, 0.0957, 0.945], ["S", "1a", 0.5915, 0.135, 0.6277], ["S", "1a", 0.7618, 0.3159, 0.4335], ["S", "1a", 0.7622, 0.7147, 0.7711], ["S", "1a", 0.7633, 0.6619, 0.3702], ["S", "1a", 0.809, 0.8924, 0.1868]], "relaxed_in": "r²SCAN", "starting_structure": "a guess, made by putting other elements into a known structure and scaling its cell"}, "values": {"filled_shells": {"La 5d": {"electrons_per_atom": 1.7, "centre_eV": null, "lower_mark_eV": null, "upper_mark_eV": -2.4}, "La 4f": {"electrons_per_atom": 0.2, "centre_eV": -2.78, "lower_mark_eV": -4.3, "upper_mark_eV": -1.5}, "Cr 3d": {"electrons_per_atom": 4.8, "centre_eV": -2.2, "lower_mark_eV": -4.7, "upper_mark_eV": -0.5}, "In 5s": {"electrons_per_atom": 0.9, "centre_eV": -7.69, "lower_mark_eV": -13.5, "upper_mark_eV": -5.0}, "In 5p": {"electrons_per_atom": 1.5, "centre_eV": null, "lower_mark_eV": null, "upper_mark_eV": -2.8}, "S 3p": {"electrons_per_atom": 4.7, "centre_eV": -3.42, "lower_mark_eV": -5.1, "upper_mark_eV": -2.1}}, "shares_within_0.3_eV_of_the_valence_band_top_percent": {"Cr 3d": 60, "S 3p": 26, "La 5d": 7, "La 4f": 2, "the rest": 5}, "shares_within_0.3_eV_of_the_conduction_band_bottom_percent": {"Cr 3d": 52, "S 3p": 19, "La 5d": 16, "La 4f": 6, "the rest": 6}, "shares_of_the_highest_filled_state_percent": {"Cr 3d": 56, "S 3p": 30, "La 5d": 7, "La 4f": 3, "the rest": 4}, "shares_of_the_lowest_empty_state_percent": {"Cr 3d": 55, "S 3p": 17, "La 5d": 16, "La 4f": 5, "the rest": 6}}, "ground_state": {"method": "r²SCAN", "program": "our DFT code", "energy_above_hull_meV_per_atom": 28, "magnetic_order": "ferrimagnetic"}, "notes_on_the_results": {"notes": ["Part of La 5d lies far down, among the s bands, which pull its lower mark down to −12.8 eV, and can pull its centre too, which comes out at −4.71 eV, so neither is given as a value.", "Part of In 5p lies far down, among the s bands, which pull its lower mark down to −12.9 eV, and can pull its centre too, which comes out at −6.64 eV, so neither is given as a value.", "The remaining notes are on the crystal's structure and ground state.", "The crystal's relaxation began in space group P6_3 with 24 atoms in the primitive cell, and didn't keep that symmetry.", "Its opposed Cr moments are equal, as in an antiferromagnet, and it counts as ferrimagnetic only because no symmetry relates their sites.", "Against the structure on which the magnetic orders were first compared, the lowest one's relaxation strains the crystal by up to 1.0% and shifts atoms by up to 0.25 Å.", "Without a U, the gap in r²SCAN of a compound with moments on an open d shell can be several times too narrow."]}, "run_times": {"this_property": ["Our DFT code, r²SCAN single point with density of states (48 atoms, 36 k-points, 252-point k-mesh for the density of states, spin-polarised): 41 min on 16 vCPUs (AMD EPYC)."]}}